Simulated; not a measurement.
{"formula": "BaCa2Ge3O9", "space_group": "P-1", "property": "orbital make-up of the electronic states", "method": {"name": "r²SCAN, with Löwdin's projections of the states", "program": "our DFT code", "known_error": "In our tests on 61 crystals, our DFT code and VASP agreed within 0.05 eV on a centre and 1 point on a share nine times in ten, but another choice of orbitals often changes a share by 10 to 60% of itself, and typically moves a centre by 0.1 eV, or by 0.3 for an early metal's d and 0.7 for a metal's p."}, "notes": ["Our DFT code projects the states on free atoms' orbitals, made orthogonal by Löwdin's method, and our own script averages over energy, so counts and shares are approximate.", "A shell's centre is the mean energy of the middle 80% of its filled states, over all its element's atoms, and its marks are the means around their 10% and 90% points. Its count includes its share of the bonds, so a formally empty shell has one too.", "What a shell has below the lowest energy that is counted, as in the 2s bands of N, O and F, is left out, so its count can be short.", "Energies are from the valence-band top, and states are counted down to −12 eV, or −17 for Ba 5p and Ge 4s. A shell may have gaps between its marks, so its centre is a mean and needn't be a level. Weight in a distant band can pull a mark far out, and the centre too.", "The shares of the highest filled and the lowest empty state are means over any states that are degenerate with them. Those within 0.3 eV can differ, since a flatter band nearby can outweigh that state.", "The empty d shells of Ba and Ca are projected on for the shares, and not for the counts.", "The d shells of Ba and Ca are wide enough to take in part of the neighbours' states, so their weight in the filled states can be too high.", "These states are calculated without spin–orbit coupling, which would split Ba 5p.", "The remaining notes are on the crystal's structure and ground state.", "The gap in r²SCAN is typically 20 to 30% too narrow, by our tests."], "caution": "Some of these results are doubtful; see the notes after them.", "structure": {"cell": {"a": 6.88, "b": 6.931, "c": 9.813, "alpha": 87.72, "beta": 69.62, "gamma": 78.17}, "sites": [["Ba", "2i", 0.1725, 0.4528, 0.1478], ["Ca", "2i", 0.2175, 0.9437, 0.8264], ["Ca", "2i", 0.2884, 0.2105, 0.4818], ["Ge", "2i", 0.2163, 0.736, 0.4865], ["Ge", "2i", 0.2977, 0.944, 0.1855], ["Ge", "2i", 0.3759, 0.4141, 0.7723], ["O", "2i", 0.0018, 0.6535, 0.599], ["O", "2i", 0.1223, 0.865, 0.3514], ["O", "2i", 0.1533, 0.0242, 0.0751], ["O", "2i", 0.208, 0.6139, 0.8775], ["O", "2i", 0.2344, 0.2644, 0.7273], ["O", "2i", 0.3386, 0.8766, 0.5592], ["O", "2i", 0.4082, 0.5266, 0.3786], ["O", "2i", 0.4196, 0.1157, 0.2275], ["O", "2i", 0.4823, 0.714, 0.1142]], "relaxed_in": "r²SCAN", "starting_structure": "a guess, made by putting other elements into another crystal's structure, and relaxing or resizing it with learned potentials"}, "values": {"filled_shells": {"Ba 5p": {"electrons_per_atom": 5.9, "centre_eV": -10.31, "lower_mark_eV": -10.4, "upper_mark_eV": -9.4}, "Ge 4s": {"electrons_per_atom": 0.5, "centre_eV": -6.85, "lower_mark_eV": -7.6, "upper_mark_eV": -4.7}, "Ge 4p": {"electrons_per_atom": 1.0, "centre_eV": -3.76, "lower_mark_eV": -5.9, "upper_mark_eV": -1.9}, "O 2p": {"electrons_per_atom": 5.1, "centre_eV": -2.0, "lower_mark_eV": -5.2, "upper_mark_eV": -0.6}}, "shares_within_0.3_eV_of_the_valence_band_top_percent": {"O 2p": 95, "Ba 5d": 1, "Ge 4p": 1, "Ca 3d": 1, "the rest": 2}, "shares_within_0.3_eV_of_the_conduction_band_bottom_percent": {"Ge 4s": 19, "O 2p": 16, "Ge 4p": 1, "Ca 3d": 1, "the rest": 63}, "shares_of_the_highest_filled_state_percent": {"O 2p": 96, "Ba 5d": 1, "Ca 3d": 1, "Ge 4p": 1, "the rest": 2}, "shares_of_the_lowest_empty_state_percent": {"Ge 4s": 18, "O 2p": 13, "Ge 4p": 1, "the rest": 68}}, "ground_state": {"method": "r²SCAN", "program": "our DFT code", "energy_above_hull_meV_per_atom": 0, "magnetic_order": "none"}, "notes_on_the_results": {"notes": ["The highest energy at which Ba 5p holds most of the states is −10.16 eV, and the next band begins 2.65 eV above that.", "The rest of the states lies in shells that aren't named, such as most elements' outer s, or in no orbital, as between the atoms. At the conduction-band bottom it is so large that the named shells are a poor description. Most metals' empty p shells aren't projected on, so their neighbours' counts and shares take in part of that weight."]}, "run_times": {"this_property": ["Our DFT code, r²SCAN single point with density of states, 2 runs (30 atoms, 48 k-points, 432-point k-mesh for the density of states): 1.9 to 2.0 min each on 16 vCPUs (AMD EPYC).", "Of these, the runs added for the analysis of the shells (methods run: r²SCAN) used 31 vCPU-minutes.", "Of these, the runs added for the analysis of the band edges (methods run: r²SCAN) used 32 vCPU-minutes.", "A calculation may also rest on runs that weren't added for it."]}}